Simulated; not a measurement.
{"formula": "Ca6Si5N2", "space_group": "Pmmn", "property": "Bader charges", "method": {"name": "r²SCAN, with Bader's analysis of the density", "program": "our DFT code", "known_error": "In our tests on over 100 crystals, our DFT code's and VASP's mean charges of an element differed by 0.01 e in the median, and by about 0.3 e at most, in perchlorates, where our DFT code's match a calculation with all the electrons."}, "notes": ["Sites are numbered by element in the order of the structure's list, and are given only where an element's atoms differ by 0.05 e or more.", "A Bader charge is not an oxidation state: in a salt it's usually smaller, and in an alloy it also counts how the atoms share the space.", "Our own script averages the atoms' charges, and gives any maximum of the density on a bond between two like atoms of a non-metal or metalloid to those atoms.", "Electrons between the atoms, as in an electride, count as an atom's unless the density has a maximum there."], "structure": {"origin_choice": 2, "cell": {"a": 3.789, "b": 16.912, "c": 8.529}, "sites": [["Ca", "2a", 0.25, 0.25, 0.2459], ["Ca", "2b", 0.25, 0.75, 0.1546], ["Ca", "4e", 0.25, 0.0655, 0.8855], ["Ca", "4e", 0.25, 0.6105, 0.4611], ["Si", "2a", 0.25, 0.25, 0.5884], ["Si", "4e", 0.25, 0.0564, 0.2616], ["Si", "4e", 0.25, 0.619, 0.8553], ["N", "4e", 0.25, 0.1666, 0.7074]], "relaxed_in": "r²SCAN", "starting_structure": "a guess, made by putting other elements into a known structure and scaling its cell"}, "values": {"mean_charges_e": {"Ca": 1.39, "Si": -0.78, "N": -2.21}, "charges_of_unlike_sites_e": {"Ca1": 1.35, "Ca2": 1.43, "Ca3": 1.35, "Ca4": 1.43, "Si1": 0.91, "Si2": -1.14, "Si3": -1.27}, "mean_basin_volumes_Å3": {"Ca": 14.4, "Si": 29.4, "N": 20.0}}, "ground_state": {"method": "r²SCAN", "program": "our DFT code", "energy_above_hull_meV_per_atom": 44, "magnetic_order": "none"}, "run_times": {"this_property": ["Our DFT code, r²SCAN single point with Bader charges (26 atoms, 144 k-points): 32 s on 16 vCPUs (Intel Xeon)."]}}